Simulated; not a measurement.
{"formula": "La2TeS2", "space_group": "P-3m1", "property": "orbital make-up of the electronic states", "method": {"name": "r²SCAN+rVV10, with Löwdin's projections of the states", "program": "our DFT code", "known_error": "In our tests on 61 crystals, our DFT code and VASP agreed within 0.05 eV on a centre and 1 point on a share nine times in ten, but another choice of orbitals often changes a share by 10 to 60% of itself, and typically moves a centre by 0.1 eV, or by 0.3 for an early metal's d and 0.7 for a metal's p."}, "notes": ["Our DFT code projects the states on free atoms' orbitals, made orthogonal by Löwdin's method, and our own script averages over energy, so counts and shares are approximate.", "A shell's centre is the mean energy of the middle 80% of its filled states, over all its element's atoms, and its marks are the means around their 10% and 90% points. Its count includes its share of the bonds, so a formally empty shell has one too.", "Energies are from the valence-band top, and states are counted down to −12 eV, or −17 for La 5d, Te 5s, Te 5p and S 3p. A shell may have gaps between its marks, so its centre is a mean and needn't be a level. Weight in a distant band can pull a mark far out, and the centre too.", "The shares of the highest filled and the lowest empty state are means over any states that are degenerate with them. Those within 0.3 eV can differ, since a flatter band nearby can outweigh that state.", "The rest of the states lies in shells that aren't named, such as most elements' outer s, or in no orbital, as between the atoms. Most metals' empty p shells aren't projected on, so their neighbours' counts and shares take in part of that weight.", "The d shell of La is wide enough to take in part of the neighbours' states, so its weight in the filled states can be too high.", "The f shell of La is empty in the free atom, so its count is mixed in from other states, and its weight in the filled states depends much on the projection.", "r²SCAN puts the empty f levels of La too low, so their share of the lowest empty states can be too high.", "These states are calculated without spin–orbit coupling, which would split Te 5p.", "The remaining notes are on the crystal's structure and ground state.", "The gap in r²SCAN+rVV10 is typically 20 to 30% too narrow, by our tests."], "structure": {"cell": {"a": 4.72, "c": 7.802}, "sites": [["La", "2d", "1/3", "2/3", 0.2658], ["Te", "1a", 0, 0, 0], ["S", "2d", "1/3", "2/3", 0.6365]], "relaxed_in": "r²SCAN+rVV10", "starting_structure": "a guess, made by putting other elements into another crystal's structure, and relaxing or resizing it with learned potentials"}, "values": {"filled_shells": {"La 5d": {"electrons_per_atom": 1.8, "centre_eV": null, "lower_mark_eV": null, "upper_mark_eV": -1.0}, "La 4f": {"electrons_per_atom": 0.2, "centre_eV": -1.36, "lower_mark_eV": -4.4, "upper_mark_eV": -0.5}, "Te 5s": {"electrons_per_atom": 1.7, "centre_eV": -9.78, "lower_mark_eV": -9.9, "upper_mark_eV": -9.7}, "Te 5p": {"electrons_per_atom": 4.7, "centre_eV": -1.32, "lower_mark_eV": -2.7, "upper_mark_eV": -0.5}, "S 3p": {"electrons_per_atom": 4.7, "centre_eV": -2.11, "lower_mark_eV": -3.2, "upper_mark_eV": -0.8}}, "shares_within_0.3_eV_of_the_valence_band_top_percent": {"Te 5p": 45, "S 3p": 42, "La 4f": 6, "La 5d": 5, "the rest": 2}, "shares_within_0.3_eV_of_the_conduction_band_bottom_percent": {"La 5d": 70, "La 4f": 19, "S 3p": 4, "Te 5p": 1, "Te 5s": 1, "the rest": 6}, "shares_of_the_highest_filled_state_percent": {"S 3p": 53, "Te 5p": 34, "La 4f": 7, "La 5d": 3, "the rest": 2}, "shares_of_the_lowest_empty_state_percent": {"La 5d": 80, "La 4f": 11, "S 3p": 2, "Te 5s": 2, "the rest": 5}}, "ground_state": {"method": "r²SCAN+rVV10", "program": "our DFT code", "energy_above_hull_meV_per_atom": 0, "magnetic_order": "none"}, "notes_on_the_results": {"notes": ["Part of La 5d lies far down, among the s bands, which pull its lower mark down to −10.7 eV, and can pull its centre too, which comes out at −3.02 eV, so neither is given as a value."]}, "run_times": {"this_property": ["Our DFT code, r²SCAN+rVV10 single point with density of states (5 atoms, 144 k-points, 1,372-point k-mesh for the density of states): 8 s on 16 vCPUs (AMD EPYC)."]}}